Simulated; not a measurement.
{"series": "Pairs of Si on a site of C with a defect on a site of C in 4H-SiC, at the charge +2", "what_changes": "the partner", "about": "These values are gathered from the members' own records, and the series may have further members that aren't given here. A pair of members is compared in the methods that have both. The methods disagree on it if two put it in opposite orders, each by more than any stated margin, and it's otherwise too close to tell if one is within that margin. Signs are counted likewise. A percentage is null where the mean size is within the margin. Agreement between methods doesn't show that they're right.", "quantities": [{"quantity": "the relaxation volume with the Fermi level tied to the conduction band's edge, in Å³", "methods_and_checks": ["Plane-wave PAW DFT, from supercells' stresses, with each method on its own lattice. Against measurements, and as a share of their mean size, HSE06 missed the volumes of 12 dopants in Si, Ge, GaAs and diamond by 20% on average, the pressure shifts of 16 levels in Si, Ge, GaAs and InP by 19%, and the traceless dipoles of 6 defects in Si and diamond by 26%, with every clear sign right. Most of those levels' shifts are largely the band's own. No other host was checked, and so no oxide or nitride."], "members": [{"member": "O on a site of C", "HSE06": 15.6, "DD-r²SCAN": 16.0, "r²SCAN": 16.2}, {"member": "Si on a site of C", "HSE06": 27.2, "DD-r²SCAN": 27.7, "r²SCAN": 28.1}, {"member": "a vacancy of C", "HSE06": 14.9, "DD-r²SCAN": 15.4, "r²SCAN": 15.4}], "agreement": {"margin": 0.7, "all methods": {"on_each_member's_sign": {"agree": 3, "disagree": 0}, "on_each_pair's_order": {"agree": 2, "disagree": 0, "too_close_to_tell": 1}}, "DD-r²SCAN against HSE06": {"on_each_member's_sign": {"agree": 3, "disagree": 0}, "on_each_pair's_order": {"agree": 2, "disagree": 0, "too_close_to_tell": 1}, "mean_difference": 0.467, "mean_absolute_difference_as_percent_of_the_mean_size": 2.4, "mean_absolute_difference_in_changes_between_members_as_percent_of_their_mean_size": 0.8}, "r²SCAN against HSE06": {"on_each_member's_sign": {"agree": 3, "disagree": 0}, "on_each_pair's_order": {"agree": 2, "disagree": 0, "too_close_to_tell": 1}, "mean_difference": 0.667, "mean_absolute_difference_as_percent_of_the_mean_size": 3.5, "mean_absolute_difference_in_changes_between_members_as_percent_of_their_mean_size": 3.3}}}]}